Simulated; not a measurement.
{"formula": "NaAt·2H2O", "space_group": "P-1", "property": "orbital make-up of the electronic states", "method": {"name": "r²SCAN+rVV10, with Löwdin's projections of the states", "program": "our DFT code", "known_error": "In our tests on 61 crystals, our DFT code and VASP agreed within 0.05 eV on a centre and 1 point on a share nine times in ten, but another choice of orbitals often changes a share by 10 to 60% of itself, and typically moves a centre by 0.1 eV, or by 0.3 for an early metal's d and 0.7 for a metal's p."}, "notes": ["Our DFT code projects the states on free atoms' orbitals, made orthogonal by Löwdin's method, and our own script averages over energy, so counts and shares are approximate.", "A shell's centre is the mean energy of the middle 80% of its filled states, over all its element's atoms, and its marks are the means around their 10% and 90% points. Its count includes its share of the bonds, so a formally empty shell has one too.", "What a shell has below the lowest energy that is counted, as in the 2s bands of N, O and F, is left out, so its count can be short.", "Energies are from the valence-band top, and states are counted down to −12 eV. A shell may have gaps between its marks, so its centre is a mean and needn't be a level. Weight in a distant band can pull a mark far out, and the centre too.", "The shares of the highest filled and the lowest empty state are means over any states that are degenerate with them. Those within 0.3 eV can differ, since a flatter band nearby can outweigh that state.", "These states are calculated without spin–orbit coupling, which would split At 6p.", "The remaining notes are on the crystal's structure and ground state.", "Nearly all the compounds of At from which the hull is built are copies of like elements' compounds, so a missing competing phase is likelier than usual.", "Spin–orbit coupling, left out unless a result names it, is strong in At. In our r²SCAN tests it raised four astatides' formation energies by 0.2 eV per At atom, lowered KAtF₄'s by as much, and narrowed the astatides' gaps by up to 0.9 eV.", "The gap in r²SCAN+rVV10 is typically 20 to 30% too narrow, by our tests.", "With spin–orbit coupling a gap in r²SCAN+rVV10 is usually too narrow, so it needn't be nearer the real one than the gap without."], "caution": "Some of these results are doubtful; see the notes after them.", "values": {"filled_shells": {"O 2p": {"electrons_per_atom": 5.0, "centre_eV": -4.99, "lower_mark_eV": -8.3, "upper_mark_eV": -2.7}, "H 1s": {"electrons_per_atom": 0.4, "centre_eV": -7.69, "lower_mark_eV": -8.4, "upper_mark_eV": -3.5}, "At 6p": {"electrons_per_atom": 5.6, "centre_eV": -0.63, "lower_mark_eV": -1.1, "upper_mark_eV": -0.1}}, "shares_within_0.3_eV_of_the_valence_band_top_percent": {"At 6p": 94, "O 2p": 3, "H 1s": 1, "the rest": 1}, "shares_within_0.3_eV_of_the_conduction_band_bottom_percent": {"H 1s": 24, "At 6p": 2, "O 2p": 1, "the rest": 72}, "shares_of_the_highest_filled_state_percent": {"At 6p": 96, "O 2p": 2, "H 1s": 1, "the rest": 1}, "shares_of_the_lowest_empty_state_percent": {"H 1s": 23, "O 2p": 1, "the rest": 76}}, "structure": {"cell": {"a": 5.896, "b": 7.218, "c": 7.253, "alpha": 109.75, "beta": 98.62, "gamma": 114.21}, "sites": [["Na", "2i", 0.1834, 0.3642, 0.0162], ["O", "2i", 0.2136, 0.7147, 0.2092], ["O", "2i", 0.3828, 0.5139, 0.7954], ["H", "2i", 0.2016, 0.7527, 0.3484], ["H", "2i", 0.2925, 0.3934, 0.6539], ["H", "2i", 0.3792, 0.8409, 0.2274], ["H", "2i", 0.3455, 0.6314, 0.7875], ["At", "2i", 0.1276, 0.8741, 0.7198]], "relaxed_in": "r²SCAN+rVV10", "starting_structure": "a guess, made by putting other elements into another crystal's structure, with its cell estimated from like compounds, by learned potentials and a fit to DFT's volumes"}, "ground_state": {"method": "r²SCAN+rVV10", "program": "our DFT code", "energy_above_hull_meV_per_atom": 0, "magnetic_order": "none"}, "notes_on_the_results": {"notes": ["The rest of the states lies in shells that aren't named, such as most elements' outer s, or in no orbital, as between the atoms. At the conduction-band bottom it is so large that the named shells are a poor description. Most metals' empty p shells aren't projected on, so their neighbours' counts and shares take in part of that weight."]}, "run_times": {"this_property": ["Our DFT code, r²SCAN+rVV10 single point with density of states (16 atoms, 100 k-points, 990-point k-mesh for the density of states): 61 s on 16 vCPUs (Intel Xeon)."]}}